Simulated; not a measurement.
{"material": "F-43m BN(110) on F-43m GaSb(110)", "family": "junctions of semiconductors and insulators", "design": {"substrate": "GaSb", "film": "BN F-43m", "fit": 1}, "method": "One abrupt interface between two stoichiometric slabs in vacuum, at 0 K, with the film strained to the substrate. Indices are on the axes of each space group's standard setting. Each crystal was relaxed beforehand in r²SCAN+rVV10 in VASP. The learned potential PET-MAD ranked its faces and endings, and with D3 chose the arrangement, and but for magnetic metals and some other magnets set the film's thinning and inner displacements and each slab's far face, which DFT holds as they are. r²SCAN+rVV10 in our DFT code (PAW, 480 eV, dipole correction) relaxed up to 6 Å on each side of the interface, and the same atoms of each slab alone, for up to three pairs of endings. The values are those of the pair with the highest work of separation less the cost of its two cuts, which is the potential's less what the bare slabs gain in DFT. Band edges are those of the unstrained bulk crystals in HSE06, plus any spin–orbit shift from r²SCAN in VASP, lined up by the atoms' potentials in each slab's middle, and followed to the interface along any field there.", "check_against_measurements": {"summary": "The valence offsets were compared with published measurements on 103 pairs, whatever face was measured, and the conduction offsets on 40, many of them derived from measured gaps. They were 0.91 and 0.93 eV off (root mean square). Half of the valence offsets were within 0.38 eV, but 19 missed by over 1 eV, and the worst by 3.9 eV. Sorted afterwards, those with a face that is said to be made neutral by a partly filled plane, or with a warning of a field, did no better than predicting no change, and those with a gap of over 6 eV were about 1.2 eV off. The work and the dipole are unchecked. About a fifth of the library was added after this comparison: most of its magnets, ordered alloys and semimetals, every crystal of over 24 atoms, and those with Pr, Nd or a noble gas.", "properties": {"valence offset": {"bar": "missed, with a mean error in a change of 0.92 eV, against a bar of 0.35 and 1.76 for predicting no change", "least_change_taken_as_resolved": "0.95 eV"}, "conduction offset": {"bar": "missed, with a mean error in a change of 0.70 eV, against a bar of 0.35 and 1.42 for predicting no change", "least_change_taken_as_resolved": "0.95 eV"}}}, "known_limit": "Our DFT code often warns that a k-mesh, which is shifted off Γ, lacks the crystal's symmetry. For 107 bulk crystals with that warning, the HSE06 gaps were within 0.1 eV of VASP's. Its effect on the slabs is untested.", "warnings": ["Nothing tests how far the two crystals would react in time, or whether this interface could be grown. Other faces, endings or oxygen contents can give very different values."], "substrate": {"formula": "GaSb", "space_group": "F-43m", "lattice_lengths_A": [6.11, 6.11, 6.11], "face": "(110)", "cells_in_the_ending": 1, "outer_planes_before_relaxing": "GaSb, GaSb at 2.2 Å", "on_the_relaxed_bare_face": "each element's outermost atom lies at a depth of 0.0 Å for Sb and 0.8 Å for Ga", "hse06_gap_eV": 0.61, "r2scan_rvv10_gap_without_spin_orbit_coupling_eV": 0.49, "spin_orbit_coupling_included": true, "bare_ionisation_energy_eV": 4.57, "bare_electron_affinity_eV": 3.95}, "film": {"formula": "BN", "space_group": "F-43m", "lattice_lengths_A": [3.611, 3.611, 3.611], "face": "(110)", "cells_in_the_ending": 1, "outer_planes_before_relaxing": "BN, BN at 1.3 Å, BN at 2.6 Å", "on_the_relaxed_bare_face": "each element's outermost atom lies at a depth of 0.0 Å for N and 0.2 Å for B", "note": "The lattice lengths are the unstrained crystal's, and the bare levels the strained film's.", "hse06_gap_eV": 5.79, "r2scan_rvv10_gap_without_spin_orbit_coupling_eV": 4.96, "spin_orbit_coupling_included": false, "bare_ionisation_energy_eV": 7.88, "bare_electron_affinity_eV": 2.09}, "fit": "3 cells of BN(110) on 1 of GaSb(110), with [1-1-2] along [1-10], in 26.4 Å² and 88 atoms; the film is strained by −2.3% and −2.3% in the plane and +0.6% along its normal", "values": {"valence_offset_eV": -2.9, "conduction_offset_eV": 2.27, "work_of_separation_J_per_m2": 0.3, "shortest_distance_across_A": 3.12, "interface_dipole_eV": 0.41, "alignment": "straddling (type I), with the lower conduction edge in GaSb and the higher valence edge in GaSb"}, "standard_errors": {}, "definitions": {"valence_offset_eV": "The film's valence edge less the substrate's.", "conduction_offset_eV": "The film's conduction edge less the substrate's.", "work_of_separation_J_per_m2": "The energy to part the interface into two relaxed slabs, with the film still strained.", "shortest_distance_across_A": "The shortest distance between an atom of the substrate and one of the film.", "interface_dipole_eV": "How far joining raises the film's levels against the substrate's, from where a common vacuum level puts them."}, "search": ["the learned potential PET-MAD, with D3's dispersion, relaxed 32 placings, and has a work of separation of 0.30 J/m² for this one", "GaSb ends, before relaxing and in one cell of its face, in GaSb, GaSb at 2.2 Å", "BN ends, before relaxing and in one cell of its face, in BN, BN at 1.3 Å, BN at 2.6 Å"], "other_endings": [], "bonding": "shortest distance across 3.12 Å (B–Sb, the film's atom first); contacts within 1.17 times their covalent radii and 0.7 Å of both atoms' shortest: none", "structure": {"cell_A": [[4.32, 0.0, 0.0], [0.0, 6.11, 0.0], [0.0, 0.0, 51.2]], "symbols": "Ga Sb Ga Sb Ga Sb Ga Sb Ga Sb Ga Sb Ga Sb Ga Sb Ga Sb Ga Sb Ga Sb B N B N B N B N B N B N B N B N B N B N B N B N B N B N B N B N B N B N B N B N B N B N B N B N B N B N B N B N B N B N B N B N B N", "substrate_atoms": 22, "positions_from_the_learned_potential_A": [[4.31, 0.46, 7.53], [2.15, 1.74, 6.75], [2.16, 3.03, 9.09], [0.0, 4.57, 9.21], [0.0, 0.01, 11.36], [2.16, 1.55, 11.32], [2.16, 3.05, 13.5], [0.0, 4.58, 13.5], [0.0, 0.0, 15.66], [2.16, 1.53, 15.66], [2.16, 3.05, 17.82], [0.0, 4.58, 17.82], [0.0, 0.0, 19.98], [2.16, 1.53, 19.98], [2.16, 3.05, 22.14], [0.0, 4.58, 22.14], [0.0, 0.01, 24.3], [2.16, 1.55, 24.32], [2.14, 3.0, 26.58], [4.31, 4.54, 26.43], [0.03, 0.4, 28.15], [2.19, 1.68, 28.89], [4.23, 0.62, 44.22], [0.09, 2.02, 44.45], [3.66, 2.55, 43.19], [2.23, 2.03, 43.17], [1.5, 2.55, 41.85], [0.05, 2.04, 41.87], [3.66, 2.55, 40.59], [2.22, 2.04, 40.59], [0.06, 0.51, 39.3], [0.06, 2.04, 39.3], [3.66, 2.55, 38.02], [2.22, 2.04, 38.02], [1.5, 2.55, 36.73], [0.06, 2.04, 36.73], [3.66, 2.55, 35.45], [2.22, 2.04, 35.45], [1.5, 2.55, 34.19], [0.06, 2.04, 34.17], [3.66, 2.55, 32.86], [2.23, 2.03, 32.86], [1.36, 2.65, 31.79], [0.09, 2.02, 31.59], [1.35, 2.66, 44.22], [1.53, 4.06, 44.45], [0.78, 4.59, 43.19], [3.67, 4.07, 43.17], [2.94, 4.58, 41.85], [1.49, 4.08, 41.87], [0.78, 4.58, 40.59], [3.66, 4.08, 40.59], [1.5, 2.55, 39.3], [1.5, 4.08, 39.3], [0.78, 4.58, 38.02], [3.66, 4.08, 38.02], [2.94, 4.58, 36.73], [1.5, 4.08, 36.73], [0.78, 4.58, 35.45], [3.66, 4.08, 35.45], [2.94, 4.58, 34.19], [1.5, 4.08, 34.17], [0.78, 4.58, 32.86], [3.67, 4.07, 32.87], [2.79, 4.69, 31.82], [1.52, 4.06, 31.58], [2.79, 4.69, 44.22], [2.97, 6.09, 44.45], [2.22, 0.51, 43.19], [0.79, 6.1, 43.17], [0.06, 0.51, 41.85], [2.93, 0.0, 41.87], [2.22, 0.51, 40.59], [0.78, 0.0, 40.59], [2.94, 4.58, 39.3], [2.94, 0.0, 39.3], [2.22, 0.51, 38.02], [0.78, 0.0, 38.02], [0.06, 0.51, 36.73], [2.94, 0.0, 36.73], [2.22, 0.51, 35.45], [0.78, 0.0, 35.45], [0.06, 0.51, 34.2], [2.94, 0.0, 34.17], [2.22, 0.51, 32.86], [0.79, 6.1, 32.87], [4.23, 0.62, 31.83], [2.98, 6.09, 31.58]], "relaxed_positions_A": [[4.31, 0.46, 7.53], [2.15, 1.74, 6.75], [2.16, 3.03, 9.09], [0.0, 4.57, 9.21], [0.0, 0.01, 11.36], [2.16, 1.55, 11.32], [2.16, 3.05, 13.5], [0.0, 4.58, 13.5], [0.0, 0.0, 15.66], [2.16, 1.53, 15.66], [2.16, 3.05, 17.82], [0.0, 4.58, 17.82], [0.0, 0.0, 19.98], [2.16, 1.53, 19.98], [2.16, 3.05, 22.14], [0.0, 4.58, 22.14], [-0.01, 0.01, 24.28], [2.15, 1.55, 24.32], [2.13, 3.01, 26.55], [4.3, 4.56, 26.44], [0.02, 0.42, 28.15], [2.18, 1.71, 28.88], [4.24, 0.62, 44.22], [0.1, 2.02, 44.46], [3.67, 2.55, 43.19], [2.24, 2.03, 43.17], [1.51, 2.55, 41.85], [0.07, 2.04, 41.87], [3.68, 2.54, 40.59], [2.23, 2.04, 40.59], [0.07, 0.51, 39.3], [0.07, 2.04, 39.3], [3.68, 2.54, 38.02], [2.23, 2.04, 38.02], [1.51, 2.54, 36.74], [0.07, 2.04, 36.74], [3.68, 2.54, 35.45], [2.23, 2.04, 35.45], [1.51, 2.55, 34.18], [0.07, 2.04, 34.17], [3.67, 2.55, 32.84], [2.24, 2.03, 32.86], [1.38, 2.64, 31.75], [0.09, 2.02, 31.59], [1.36, 2.65, 44.22], [1.54, 4.06, 44.46], [0.79, 4.58, 43.19], [3.68, 4.07, 43.17], [2.95, 4.58, 41.85], [1.51, 4.08, 41.87], [0.79, 4.58, 40.59], [3.67, 4.07, 40.59], [1.51, 2.54, 39.3], [1.51, 4.07, 39.3], [0.79, 4.58, 38.02], [3.67, 4.07, 38.02], [2.95, 4.58, 36.74], [1.51, 4.07, 36.74], [0.79, 4.58, 35.45], [3.67, 4.07, 35.45], [2.95, 4.58, 34.19], [1.51, 4.08, 34.17], [0.79, 4.59, 32.84], [3.68, 4.07, 32.87], [2.8, 4.68, 31.81], [1.53, 4.07, 31.58], [2.8, 4.69, 44.22], [2.98, 6.09, 44.46], [2.23, 0.51, 43.19], [0.8, 6.1, 43.17], [0.07, 0.51, 41.85], [2.95, 0.0, 41.87], [2.23, 0.51, 40.59], [0.79, 0.0, 40.59], [2.95, 4.58, 39.3], [2.95, 0.0, 39.3], [2.23, 0.51, 38.02], [0.79, 0.0, 38.02], [0.07, 0.51, 36.74], [2.95, 0.0, 36.74], [2.23, 0.51, 35.45], [0.79, 0.0, 35.45], [0.07, 0.51, 34.19], [2.95, 0.0, 34.17], [2.23, 0.52, 32.84], [0.8, 6.1, 32.87], [4.25, 0.61, 31.82], [2.99, 6.09, 31.59]], "largest_force_eV_per_A": 0.068}, "run_times": ["structure search with the learned potential PET-MAD and D3 (88 atoms): 171 s on 16 vCPUs (AMD EPYC).", "r²SCAN+rVV10 potentials and edges of a bulk crystal in our DFT code, 2 runs (2 atoms): 4 to 5 s each on 16 vCPUs (AMD EPYC).", "HSE06 band edges of a bulk crystal in our DFT code, 2 runs (2 atoms): 6 to 8 s each on 16 vCPUs (AMD EPYC).", "r²SCAN+rVV10 relaxation of a slab in our DFT code, 3 runs (22 to 88 atoms): 38 to 325 s each on 16 vCPUs (Intel Xeon).", "r²SCAN+rVV10 single point of a slab in our DFT code, 3 runs (22 to 88 atoms): 25 to 228 s each on 16 vCPUs (AMD EPYC, Intel Xeon)."]}